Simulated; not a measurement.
{"material": "Fdd2 Sr₃P₄(010) on I4/mmm Ba₄Sb₂O(001)", "family": "junctions of semiconductors and insulators", "design": {"substrate": "Ba4Sb2O", "film": "Sr3P4", "fit": 1}, "method": "One abrupt interface between two stoichiometric slabs in vacuum, at 0 K, with the film strained to the substrate. Indices are on the axes of each space group's standard setting. Each crystal was relaxed beforehand in r²SCAN+rVV10 in VASP. The learned potential PET-MAD ranked its faces and endings, and with D3 chose the arrangement, and but for magnetic metals and some other magnets set the film's thinning and inner displacements and each slab's far face, which DFT holds as they are. r²SCAN+rVV10 in our DFT code (PAW, 480 eV, dipole correction) relaxed up to 6 Å on each side of the interface, and the same atoms of each slab alone, for up to three pairs of endings. The values are those of the pair with the highest work of separation less the cost of its two cuts, which is the potential's less what the bare slabs gain in DFT. Band edges are those of the unstrained bulk crystals in HSE06, plus any spin–orbit shift from r²SCAN in VASP, lined up by the atoms' potentials in each slab's middle, and followed to the interface along any field there.", "check_against_measurements": {"summary": "The valence offsets were compared with published measurements on 103 pairs, whatever face was measured, and the conduction offsets on 40, many of them derived from measured gaps. They were 0.91 and 0.93 eV off (root mean square). Half of the valence offsets were within 0.38 eV, but 19 missed by over 1 eV, and the worst by 3.9 eV. Sorted afterwards, those with a face that is said to be made neutral by a partly filled plane, or with a warning of a field, did no better than predicting no change, and those with a gap of over 6 eV were about 1.2 eV off. The work and the dipole are unchecked. About a fifth of the library was added after this comparison: most of its magnets, ordered alloys and semimetals, every crystal of over 24 atoms, and those with Pr, Nd or a noble gas.", "properties": {"valence offset": {"bar": "missed, with a mean error in a change of 0.92 eV, against a bar of 0.35 and 1.76 for predicting no change", "least_change_taken_as_resolved": "0.95 eV"}, "conduction offset": {"bar": "missed, with a mean error in a change of 0.70 eV, against a bar of 0.35 and 1.42 for predicting no change", "least_change_taken_as_resolved": "0.95 eV"}}}, "known_limit": "Our DFT code often warns that a k-mesh, which is shifted off Γ, lacks the crystal's symmetry. For 107 bulk crystals with that warning, the HSE06 gaps were within 0.1 eV of VASP's. Its effect on the slabs is untested.", "warnings": ["Nothing tests how far the two crystals would react in time, or whether this interface could be grown. Other faces, endings or oxygen contents can give very different values."], "substrate": {"formula": "Ba4Sb2O", "space_group": "I4/mmm", "lattice_lengths_A": [5.251, 5.251, 18.231], "face": "(001)", "cells_in_the_ending": 1, "outer_planes_before_relaxing": "Ba, Sb at 0.6 Å", "on_the_relaxed_bare_face": "each element's outermost atom lies at a depth of 0.0 Å for Ba, 0.5 Å for Sb and 2.6 Å for O", "hse06_gap_eV": 0.96, "r2scan_rvv10_gap_without_spin_orbit_coupling_eV": 0.91, "spin_orbit_coupling_included": true, "bare_ionisation_energy_eV": 3.48, "bare_electron_affinity_eV": 2.53}, "film": {"formula": "Sr3P4", "space_group": "Fdd2", "lattice_lengths_A": [14.271, 17.356, 5.837], "face": "(010)", "cells_in_the_ending": 1, "outer_planes_before_relaxing": "SrP, SrP₂ at 1.4 Å, SrP at 2.8 Å", "on_the_relaxed_bare_face": "each element's outermost atom lies at a depth of 0.0 Å for Sr and 0.0 Å for P", "note": "The lattice lengths are the unstrained crystal's, and the bare levels the strained film's.", "hse06_gap_eV": 1.5, "r2scan_rvv10_gap_without_spin_orbit_coupling_eV": 1.08, "spin_orbit_coupling_included": true, "bare_ionisation_energy_eV": 3.83, "bare_electron_affinity_eV": 2.33}, "fit": "2 cells of Sr₃P₄(010) on 3 of Ba₄Sb₂O(001), with [10-1] along [1-10], in 82.7 Å² and 147 atoms; the film is strained by +4.0% and −4.5% in the plane and +0.4% along its normal", "values": {"valence_offset_eV": -0.24, "conduction_offset_eV": 0.31, "work_of_separation_J_per_m2": 0.58, "shortest_distance_across_A": 3.12, "interface_dipole_eV": 0.11, "alignment": "straddling (type I), with the lower conduction edge in Ba₄Sb₂O and the higher valence edge in Ba₄Sb₂O"}, "standard_errors": {}, "definitions": {"valence_offset_eV": "The film's valence edge less the substrate's.", "conduction_offset_eV": "The film's conduction edge less the substrate's.", "work_of_separation_J_per_m2": "The energy to part the interface into two relaxed slabs, with the film still strained.", "shortest_distance_across_A": "The shortest distance between an atom of the substrate and one of the film.", "interface_dipole_eV": "How far joining raises the film's levels against the substrate's, from where a common vacuum level puts them."}, "search": ["the learned potential PET-MAD, with D3's dispersion, relaxed 32 placings, and has a work of separation of 0.61 J/m² for this one", "Ba₄Sb₂O ends, before relaxing and in one cell of its face, in Ba, Sb at 0.6 Å", "Sr₃P₄ ends, before relaxing and in one cell of its face, in SrP, SrP₂ at 1.4 Å, SrP at 2.8 Å"], "other_endings": [], "bonding": "shortest distance across 3.12 Å (P–Ba, the film's atom first); contacts within 1.17 times their covalent radii and 0.7 Å of both atoms' shortest: P–Ba 2.4 per nm² at 3.12–3.37 Å, Sr–Sb 2.4 per nm² at 3.33–3.62 Å, Sr–Ba 2.4 per nm² at 3.80–4.39 Å", "structure": {"cell_A": [[5.251, 5.251, 0.0], [-10.503, 5.251, 0.0], [0.0, 0.0, 64.8]], "symbols": "Ba Sb Ba Ba O Sb Ba Ba Sb Ba Ba O Sb Ba Ba Sb Ba Ba O Sb Ba Ba Sb Ba Ba O Sb Ba Ba Sb Ba Ba O Sb Ba Ba Sb Ba Ba O Sb Ba Ba Sb Ba Ba O Sb Ba Ba Sb Ba Ba O Sb Ba Ba Sb Ba Ba O Sb Ba Sr P P Sr P P Sr Sr P P Sr P P Sr Sr P P Sr P P Sr Sr P P Sr P P Sr Sr P P Sr P P Sr Sr P P Sr P P Sr Sr P P Sr P P Sr Sr P P Sr P P Sr Sr P P Sr P P Sr Sr P P Sr P P Sr Sr P P Sr P P Sr Sr P P Sr P P Sr", "substrate_atoms": 63, "positions_from_the_learned_potential_A": [[-5.25, 5.25, 6.56], [-2.62, 7.88, 7.13], [-2.63, 5.25, 9.54], [-5.25, 7.88, 9.55], [-5.25, 5.25, 9.2], [-2.63, 7.88, 12.18], [-5.25, 5.25, 12.78], [-2.63, 7.88, 15.68], [-5.25, 5.25, 16.28], [-5.25, 7.88, 18.79], [-2.63, 5.25, 18.79], [-2.63, 7.88, 18.79], [-5.25, 5.25, 21.3], [-2.63, 7.88, 21.9], [-5.25, 5.25, 24.8], [-2.63, 7.88, 25.4], [-2.61, 5.27, 28.04], [-5.24, 7.84, 27.9], [-5.3, 5.28, 28.19], [-2.55, 7.82, 30.43], [-5.46, 5.34, 30.94], [-0.0, 0.0, 6.56], [-7.88, 7.88, 7.13], [-7.88, 5.25, 9.54], [0.0, 2.63, 9.55], [-10.5, 5.25, 9.2], [2.63, 2.63, 12.18], [0.0, 0.0, 12.78], [2.63, 2.63, 15.68], [5.25, 5.25, 16.28], [0.0, 2.63, 18.79], [-7.88, 5.25, 18.79], [2.63, 2.63, 18.79], [0.0, 0.0, 21.3], [2.63, 2.63, 21.9], [5.25, 5.25, 24.8], [2.63, 2.63, 25.4], [-7.92, 5.23, 27.95], [-0.06, 2.61, 28.11], [-5.26, 10.43, 28.41], [2.58, 2.59, 30.39], [-5.2, 10.13, 31.05], [-0.0, 5.25, 6.56], [-2.62, 2.63, 7.13], [2.62, 5.25, 9.54], [-5.25, 2.63, 9.55], [0.01, 5.25, 9.2], [-2.63, 2.63, 12.18], [0.0, 5.25, 12.78], [-2.63, 2.63, 15.68], [-0.0, 5.25, 16.28], [-5.25, 2.63, 18.79], [2.63, 5.25, 18.79], [-2.63, 2.63, 18.79], [0.0, 5.25, 21.3], [-2.63, 2.63, 21.9], [-0.0, 5.25, 24.8], [-2.63, 2.63, 25.4], [2.64, 5.25, 27.96], [-5.23, 2.66, 27.93], [0.05, 5.25, 28.11], [-2.64, 2.79, 30.56], [0.19, 5.45, 30.9], [-0.34, 7.5, 58.21], [-7.79, 4.53, 58.24], [-6.09, 5.1, 56.97], [-8.32, 7.18, 56.7], [-5.23, 7.19, 57.04], [-6.06, 8.74, 55.57], [-2.99, 8.62, 55.44], [-5.64, 6.05, 54.0], [-8.71, 6.09, 53.85], [-7.83, 4.52, 52.52], [-5.68, 9.93, 52.51], [-3.45, 7.66, 52.48], [-5.2, 7.2, 51.19], [-3.08, 4.8, 51.12], [-3.07, 8.74, 49.58], [-5.19, 3.26, 49.51], [-8.7, 6.35, 48.22], [-5.67, 5.98, 48.19], [-2.58, 5.84, 48.18], [-3.46, 7.41, 46.84], [-5.64, 9.98, 46.72], [-8.27, 7.35, 45.27], [-6.09, 4.78, 45.15], [-5.21, 3.21, 43.81], [-3.05, 8.61, 43.8], [-6.08, 8.97, 43.77], [-2.57, 5.89, 42.48], [-5.7, 6.11, 42.41], [-0.45, 7.43, 40.87], [-7.82, 4.57, 40.8], [-6.07, 5.03, 39.51], [-8.3, 7.3, 39.47], [-5.21, 7.15, 39.47], [-6.08, 8.71, 38.15], [-3.0, 8.69, 37.97], [-5.59, 6.0, 36.47], [-8.64, 6.12, 36.39], [-7.86, 4.58, 34.88], [-5.7, 9.81, 35.4], [-3.45, 7.73, 34.98], [-5.17, 7.34, 33.68], [-2.84, 4.64, 33.55], [-5.59, 10.13, 58.21], [-2.54, 1.9, 58.24], [-0.83, 2.47, 56.97], [-3.07, 4.55, 56.7], [0.02, 4.57, 57.04], [-0.81, 6.12, 55.57], [2.26, 5.99, 55.44], [-0.39, 3.43, 54.0], [-3.45, 3.46, 53.85], [-2.58, 1.9, 52.52], [-0.43, 7.3, 52.51], [1.8, 5.03, 52.48], [0.05, 4.58, 51.19], [2.17, 2.18, 51.12], [2.18, 6.11, 49.58], [0.06, 0.63, 49.51], [-3.45, 3.72, 48.22], [-0.42, 3.36, 48.19], [2.67, 3.21, 48.18], [1.79, 4.79, 46.84], [-0.39, 7.35, 46.72], [-3.02, 4.73, 45.27], [-0.83, 2.16, 45.15], [0.04, 0.58, 43.81], [2.2, 5.99, 43.8], [-0.82, 6.34, 43.77], [2.68, 3.26, 42.48], [-0.45, 3.49, 42.41], [-5.7, 10.05, 40.87], [-2.57, 1.94, 40.8], [-0.82, 2.41, 39.51], [-3.05, 4.67, 39.47], [0.05, 4.53, 39.47], [-0.83, 6.1, 38.13], [2.22, 6.08, 38.01], [-0.35, 3.35, 36.58], [-3.44, 3.5, 36.39], [-2.57, 1.9, 35.04], [-0.47, 7.21, 35.22], [1.82, 5.09, 35.1], [0.09, 4.54, 33.89], [2.31, 2.32, 33.67]], "relaxed_positions_A": [[-5.25, 5.25, 6.56], [-2.62, 7.88, 7.13], [-2.63, 5.25, 9.54], [-5.25, 7.88, 9.55], [-5.25, 5.25, 9.2], [-2.63, 7.88, 12.18], [-5.25, 5.25, 12.78], [-2.63, 7.88, 15.68], [-5.25, 5.25, 16.28], [-5.25, 7.88, 18.79], [-2.63, 5.25, 18.79], [-2.63, 7.88, 18.79], [-5.25, 5.25, 21.3], [-2.63, 7.88, 21.9], [-5.25, 5.25, 24.8], [-2.63, 7.88, 25.4], [-2.61, 5.27, 28.04], [-5.24, 7.84, 27.91], [-5.3, 5.28, 28.16], [-2.57, 7.83, 30.41], [-5.45, 5.36, 30.95], [-0.0, 0.0, 6.56], [-7.88, 7.88, 7.13], [-7.88, 5.25, 9.54], [0.0, 2.63, 9.55], [-10.5, 5.25, 9.2], [2.63, 2.63, 12.18], [0.0, 0.0, 12.78], [2.63, 2.63, 15.68], [5.25, 5.25, 16.28], [0.0, 2.63, 18.79], [-7.88, 5.25, 18.79], [2.63, 2.63, 18.79], [0.0, 0.0, 21.3], [2.63, 2.63, 21.9], [5.25, 5.25, 24.8], [2.63, 2.63, 25.4], [-7.92, 5.22, 27.96], [-0.07, 2.61, 28.1], [-5.27, 10.44, 28.38], [2.58, 2.59, 30.38], [-5.21, 10.15, 31.05], [-0.0, 5.25, 6.56], [-2.62, 2.63, 7.13], [2.62, 5.25, 9.54], [-5.25, 2.63, 9.55], [0.01, 5.25, 9.2], [-2.63, 2.63, 12.18], [0.0, 5.25, 12.78], [-2.63, 2.63, 15.68], [0.0, 5.25, 16.28], [-5.25, 2.63, 18.79], [2.63, 5.25, 18.79], [-2.63, 2.63, 18.79], [0.0, 5.25, 21.3], [-2.63, 2.63, 21.9], [0.0, 5.25, 24.8], [-2.63, 2.63, 25.4], [2.63, 5.25, 27.97], [-5.23, 2.66, 27.95], [0.04, 5.24, 28.06], [-2.64, 2.77, 30.56], [0.18, 5.42, 30.91], [-0.34, 7.49, 58.22], [-7.79, 4.52, 58.25], [-6.09, 5.09, 56.99], [-8.32, 7.17, 56.71], [-5.23, 7.18, 57.05], [-6.06, 8.73, 55.59], [-2.99, 8.61, 55.46], [-5.64, 6.04, 54.02], [-8.71, 6.08, 53.87], [-7.83, 4.51, 52.53], [-5.68, 9.92, 52.53], [-3.45, 7.65, 52.49], [-5.2, 7.19, 51.21], [-3.08, 4.79, 51.13], [-3.07, 8.73, 49.6], [-5.19, 3.24, 49.52], [-8.7, 6.34, 48.24], [-5.68, 5.97, 48.2], [-2.58, 5.83, 48.2], [-3.46, 7.4, 46.85], [-5.64, 9.97, 46.73], [-8.27, 7.34, 45.28], [-6.09, 4.77, 45.17], [-5.21, 3.2, 43.82], [-3.05, 8.6, 43.82], [-6.08, 8.96, 43.78], [-2.57, 5.88, 42.49], [-5.7, 6.1, 42.42], [-0.45, 7.42, 40.88], [-7.82, 4.56, 40.81], [-6.07, 5.02, 39.53], [-8.3, 7.29, 39.49], [-5.21, 7.14, 39.49], [-6.08, 8.71, 38.16], [-3.0, 8.69, 37.97], [-5.59, 6.02, 36.5], [-8.63, 6.13, 36.39], [-7.86, 4.58, 34.85], [-5.67, 9.81, 35.4], [-3.42, 7.73, 34.97], [-5.17, 7.3, 33.7], [-2.84, 4.67, 33.63], [-5.59, 10.12, 58.22], [-2.54, 1.89, 58.25], [-0.83, 2.46, 56.99], [-3.07, 4.54, 56.71], [0.02, 4.56, 57.05], [-0.81, 6.11, 55.59], [2.26, 5.98, 55.46], [-0.39, 3.42, 54.02], [-3.45, 3.45, 53.87], [-2.58, 1.89, 52.53], [-0.43, 7.29, 52.53], [1.8, 5.02, 52.49], [0.05, 4.56, 51.21], [2.17, 2.16, 51.13], [2.18, 6.1, 49.6], [0.06, 0.62, 49.52], [-3.45, 3.71, 48.24], [-0.42, 3.35, 48.2], [2.67, 3.2, 48.2], [1.79, 4.78, 46.85], [-0.39, 7.34, 46.73], [-3.02, 4.72, 45.28], [-0.83, 2.15, 45.17], [0.04, 0.57, 43.82], [2.2, 5.98, 43.82], [-0.82, 6.33, 43.78], [2.68, 3.25, 42.49], [-0.45, 3.48, 42.42], [-5.7, 10.04, 40.88], [-2.57, 1.93, 40.81], [-0.82, 2.4, 39.53], [-3.05, 4.66, 39.49], [0.05, 4.52, 39.49], [-0.83, 6.1, 38.14], [2.22, 6.08, 38.01], [-0.35, 3.37, 36.61], [-3.43, 3.51, 36.41], [-2.55, 1.91, 35.03], [-0.45, 7.22, 35.24], [1.85, 5.09, 35.09], [0.09, 4.54, 33.9], [2.3, 2.33, 33.69]], "largest_force_eV_per_A": 0.069}, "run_times": ["structure search with the learned potential PET-MAD and D3 (147 atoms): 210 s on 16 vCPUs (AMD EPYC).", "r²SCAN+rVV10 potentials and edges of a bulk crystal in our DFT code, 2 runs (7 to 14 atoms): 7 to 8 s each on 16 vCPUs (AMD EPYC).", "HSE06 band edges of a bulk crystal in our DFT code, 2 runs (7 to 14 atoms): 7 to 17 s each on 16 vCPUs (AMD EPYC).", "r²SCAN+rVV10 relaxation of a slab in our DFT code, 3 runs (63 to 147 atoms): 76 to 255 s each on 16 vCPUs (AMD EPYC, Intel Xeon).", "r²SCAN+rVV10 single point of a slab in our DFT code, 3 runs (63 to 147 atoms): 45 to 186 s each on 16 vCPUs (AMD EPYC)."]}